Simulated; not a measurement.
{"capacitor": "A film of polar (Pca2₁) Hf₀.₅Zr₀.₅O₂ (001), 8 cation planes thick, at the polar bulk's lattice, between Cu(001) electrodes", "model": "It's a periodic stack at 0 K, which starts as one domain with abrupt, coherent interfaces, though the search may move their outermost anions. One slab of the electrode joins the film's top to the next image's bottom, which shorts the capacitor. The cell's area is 26.4 Å², each plane has 2 of the film's cations, and the electrodes are strained onto it. The alloy is one ordered arrangement, with the same composition in every layer, so its gap can differ from a random alloy's. Unless a change is named, the film starts stoichiometric, with each face ending in half of a plane of O, one for each outermost cation. Polarisation is counted from the cubic fluorite's, with every O kept between its two planes of cations.", "method": "Plane-wave PAW DFT in VASP 6.6.1 at 520 eV, with 6 irreducible k-points, Gaussian smearing of 0.15 eV and no spin. For each face the learned potential PET-MAD proposed structures, from a basin-hopping search of the registry and the outermost atoms' places, at one orientation of the electrode. The whole stack's atoms and its third cell vector were then relaxed in r²SCAN+rVV10, with PET-MAD proposing the steps. Every other method is a single point on that structure. A barrier is the distance from the Fermi level to the film's band edge, extrapolated to its outermost cations along the straight line of the electrostatic potential at its middle's atoms, whose slope is the field. In a polar (001) fluorite that line is fitted with a tail from each face, which falls to 31% a plane, so its field is the one that the middle would have without the faces' distortions. r²SCAN+rVV10's edges are those of a crystal that repeats the film's middle, on a Γ-centred mesh and without spin–orbit coupling. Each other method's edges are those, moved by its difference from r²SCAN+rVV10 in the bulk. r²SCAN+rVV10, PBEsol, LDA and RPBE, whose gaps are too small, are each self-consistent in the whole stack. The values with HSE06's edges keep r²SCAN+rVV10's potential and Fermi level in the stack. Here HSE06 is also self-consistent in the whole stack, electrode included, on a coarser mesh of 2 irreducible k-points. Its difference from r²SCAN+rVV10 on that mesh is added to r²SCAN+rVV10's values on the usual one. A hybrid isn't reliable in metals, so neither HSE06 value is a reference for the other.", "known_errors": "These ideal interfaces miss our marks against measured ones, which are rough, oxidised and full of defects. Our 52 barriers with HSE06's edges are a mean of 0.6 eV (28%) off, counting three that we couldn't calculate as wholly wrong, and their changes between electrodes 0.47 eV (94%), with 71% of signs right. In GaN the Fermi level always came out too near the valence band, by up to 1.2 eV. In our own tests, HSE06 in the whole stack differed from its edges alone by a mean of 0.15 eV, and by up to 0.7 (25%). An electrode twice as thick moved two stacks' barriers by up to 0.07 eV (3%), and Quantum ESPRESSO matched VASP's PBEsol barriers to a mean of 0.01 eV (under 1%). Faces of nearly the same energy can have very different barriers, and the search can miss a lower one. Between HfO₂, Hf₀.₅Zr₀.₅O₂ and ZrO₂ on one electrode, beyond the usual shift between those films, 30% of the barriers differed by over 0.25 eV (14% of their mean), and the worst by 2.5 eV, which can reverse the change on switching. So such a difference may come from the face that was found, and not from the film or electrode.", "numerical_checks": "The relaxation took 4 DFT points, and left a largest force of 0.025 eV/Å. With the faces' tails fitted, r²SCAN+rVV10's voltage across the film, as the top's barrier less the bottom's, is 0.36 V, where a plain line gives 0.08. A single point with spin ended with no moment over 0.05 µB. A finer k-mesh moves PBEsol's barriers by up to 0.023 eV (0.6% of its gap), and the voltage across the film from 0.325 to 0.349 V (by 7%).", "the_film's_bulk": {"lattice": "stress-free", "atoms_in_its_cell": 12, "that_cell's_r²SCAN+rVV10_edges_A": [5.245, 5.035, 5.057], "angles_deg": [90.0, 90.0, 90.0], "gaps_eV": {"r²SCAN+rVV10": 4.59, "PBEsol": 4.03, "LDA": 3.97, "RPBE": 4.14, "TASK": 5.33, "HSE06": 5.75}, "the_polar_phase's_r²SCAN+rVV10_polarisation_across_the_film_uC_per_cm2": 54.7, "its_PBEsol_optical_permittivity": 5.22}, "the_electrodes": {"crystal": "fcc Cu", "face": "Cu(001)", "r²SCAN+rVV10_bulk_a_b_c_A": [3.569, 3.569, 3.569], "principal_strains_to_fit_the_film_percent": [3.9, -0.2], "atomic_planes": 6, "atoms_in_its_first_plane": {"Cu": 4}}, "outcome_polarised_upwards": "It stays polar, with 106% of the bulk's polarisation across its middle.", "barriers_at_the_bottom_and_top_eV": {"HSE06's edges on r²SCAN+rVV10's line-up": {"for_electrons": [2.19, 2.54], "for_holes": [3.57, 3.21]}, "r²SCAN+rVV10": {"for_electrons": [1.76, 2.12], "for_holes": [2.84, 2.48]}, "PBEsol": {"for_electrons": [1.53, 1.85], "for_holes": [2.5, 2.18]}, "LDA": {"for_electrons": [1.48, 1.8], "for_holes": [2.5, 2.18]}, "RPBE": {"for_electrons": [1.58, 1.92], "for_holes": [2.57, 2.23]}, "HSE06 in the whole stack": {"for_electrons": [2.13, 2.45], "for_holes": [3.63, 3.31]}}, "upward_field_in_the_film_MV_per_cm": {"r²SCAN+rVV10": 2.0, "PBEsol": 1.9, "LDA": 1.8, "RPBE": 1.9, "HSE06 in the whole stack": 1.8}, "barriers_on_the_coarser_mesh_eV": {"r²SCAN+rVV10": {"for_electrons": [1.69, 2.05], "for_holes": [2.91, 2.55]}, "HSE06": {"for_electrons": [2.06, 2.38], "for_holes": [3.7, 3.38]}}, "run_times": ["r²SCAN+rVV10 relaxation of the film's bulk crystal in VASP (12 atoms): 974 s on 32 vCPUs (AMD EPYC).", "r²SCAN+rVV10, PBEsol, LDA, RPBE, TASK band edges of the film's bulk crystal in VASP (12 atoms): 110 s on 32 vCPUs (AMD EPYC).", "HSE06 band edges of the film's bulk crystal in VASP (12 atoms): 2,856 s on 32 vCPUs (AMD EPYC).", "r²SCAN+rVV10 Berry phases and PBEsol optical permittivity of the film's bulk crystal in VASP (12 atoms): 1,084 s on 32 vCPUs (AMD EPYC).", "r²SCAN+rVV10 relaxation of an electrode's bulk crystal in VASP (4 atoms): 247 s on 16 vCPUs (AMD EPYC).", "search for an interface's structure with the learned potential PET-MAD, 2 runs (48 atoms): 255 to 343 s each on 32 vCPUs (AMD EPYC, Intel Xeon).", "first relaxation of a capacitor with the learned potential PET-MAD (72 atoms): 14 s on 8 vCPUs (AMD EPYC).", "r²SCAN+rVV10 relaxation of a capacitor in VASP, with steps from PET-MAD (72 atoms): 1,445 s on 32 vCPUs (Intel Xeon).", "r²SCAN+rVV10 single point of a capacitor in VASP, with Bader charges by critic2 (72 atoms): 564 s on 32 vCPUs (AMD EPYC).", "PBEsol, LDA, RPBE single points of a capacitor in VASP (72 atoms): 532 s on 32 vCPUs (AMD EPYC).", "PBEsol single point of a capacitor in VASP (72 atoms): 559 s on 32 vCPUs (AMD EPYC).", "r²SCAN+rVV10 single point of a capacitor with spin in VASP (72 atoms): 1,572 s on 32 vCPUs (AMD EPYC).", "single points of a capacitor in VASP, with no result: 922 s on 32 vCPUs (AMD EPYC).", "r²SCAN+rVV10 band edges and Berry phase of a crystal that repeats the film's middle in VASP (12 atoms): 81 s on 32 vCPUs (AMD EPYC).", "r²SCAN+rVV10, HSE06 single points of a capacitor in VASP (72 atoms): 13,803 s on 32 vCPUs (AMD EPYC)."]}